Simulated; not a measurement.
{"formula": "GeNb3O6", "space_group": "P6_3/mcm", "property": "orbital make-up of the electronic states", "method": {"name": "r²SCAN, with Löwdin's projections of the states", "program": "our DFT code", "known_error": "In our tests on 61 crystals, our DFT code and VASP agreed within 0.05 eV on a centre and 1 point on a share nine times in ten, but another choice of orbitals often changes a share by 10 to 60% of itself, and typically moves a centre by 0.1 eV, or by 0.3 for an early metal's d and 0.7 for a metal's p."}, "notes": ["Our DFT code projects the states on free atoms' orbitals, made orthogonal by Löwdin's method, and our own script averages over energy, so counts and shares are approximate.", "A shell's centre is the mean energy of the middle 80% of its filled states, over all its element's atoms, and its marks are the means around their 10% and 90% points. Its count includes its share of the bonds, so a formally empty shell has one too.", "What a shell has below the lowest energy that is counted, as in the 2s bands of N, O and F, is left out, so its count can be short.", "Energies are from the Fermi level, and states are counted down to −12 eV, or −17 for Ge 4s. A shell may have gaps between its marks, so its centre is a mean and needn't be a level. Weight in a distant band can pull a mark far out, and the centre too.", "Densities of states are of both spins, and are converged to about 5%, except beside narrow peaks and in dips. Those at the Fermi level are averaged over about 0.1 eV, so beside a steep edge they take in its tail.", "The rest of the states lies in shells that aren't named, such as most elements' outer s, or in no orbital, as between the atoms. Most metals' empty p shells aren't projected on, so their neighbours' counts and shares take in part of that weight."], "values": {"filled_shells": {"Ge 4s": {"electrons_per_atom": 1.8, "centre_eV": -6.42, "lower_mark_eV": -9.2, "upper_mark_eV": -1.8}, "Ge 4p": {"electrons_per_atom": 1.0, "centre_eV": -5.28, "lower_mark_eV": -7.0, "upper_mark_eV": -1.8}, "Nb 4d": {"electrons_per_atom": 3.2, "centre_eV": -3.32, "lower_mark_eV": -6.7, "upper_mark_eV": -0.2}, "O 2p": {"electrons_per_atom": 4.8, "centre_eV": -4.73, "lower_mark_eV": -6.6, "upper_mark_eV": -3.0}}, "states_at_the_fermi_level_per_eV_per_atom": 0.26, "mean_states_per_eV_per_atom_in_ranges_from_the_fermi_level": {"−1.5 to 0 eV": 0.34, "−0.3 to 0 eV": 0.76, "0 to 0.3 eV": 0.13, "0 to 1.5 eV": 0.067}, "shares_at_the_fermi_level_percent": {"Nb 4d": 78, "O 2p": 17, "Ge 4p": 1, "the rest": 3}, "states_at_the_fermi_level_per_eV_per_atom_of_its_element": {"Ge 4s": 0.003, "Ge 4p": 0.031, "Nb 4d": 0.67, "O 2p": 0.075}}, "structure": {"cell": {"a": 5.083, "c": 11.855}, "sites": [["Ge", "2b", 0, 0, 0], ["Nb", "2a", 0, 0, 0.25], ["Nb", "4c", "1/3", "2/3", 0.25], ["O", "12k", 0.3281, 0, 0.1448]], "relaxed_in": "r²SCAN", "starting_structure": "a guess, made by putting other elements into a known structure and scaling its cell"}, "ground_state": {"method": "r²SCAN", "program": "our DFT code", "energy_above_hull_meV_per_atom": 294, "magnetic_order": "none"}, "notes_on_the_results": {"notes": ["Within 1.5 eV of the Fermi level the density of states, per eV and atom and averaged over about 0.1 eV, is highest (1.10) at −0.30 eV. It stays above half of that from −0.53 to −0.08 eV. Within 1.5 eV of the Fermi level it is lowest (0.000) at the upper end of that range."]}, "run_times": {"this_property": ["Our DFT code, r²SCAN single point with density of states (20 atoms, 192 k-points, 1,350-point k-mesh for the density of states): 19 s on 16 vCPUs (AMD EPYC)."]}}